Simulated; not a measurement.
{"material": "Pnma Fe₃C(010) on P4₂/mnm MgTa₂O₆(101)", "family": "metals on semiconductors and insulators", "design": {"substrate": "MgTa2O6", "film": "Fe3C", "fit": 1}, "method": "One abrupt interface between two stoichiometric slabs in vacuum, at 0 K, with the film strained to the substrate. Indices are on the axes of each space group's standard setting. Each crystal was relaxed beforehand in r²SCAN+rVV10 in VASP. The learned potential PET-MAD ranked its faces and endings, and with D3 chose the arrangement, and but for magnetic metals and some other magnets set the film's thinning and inner displacements and each slab's far face, which DFT holds as they are. r²SCAN+rVV10 in our DFT code (PAW, 480 eV, dipole correction) relaxed up to 6 Å on each side of the interface, and the same atoms of each slab alone, for up to three pairs of endings. The values are those of the pair with the highest work of separation less the cost of its two cuts, which is the potential's less what the bare slabs gain in DFT. Band edges are those of the unstrained bulk crystals in HSE06, plus any spin–orbit shift from r²SCAN in VASP, lined up by the atoms' potentials in each slab's middle, and followed to the interface along any field there.", "check_against_measurements": {"summary": "The barriers were compared with published measurements on 249 pairs, whatever face was measured and with a pair's two barriers related by its measured gap, and were 0.45 eV off for electrons and 0.53 for holes (root mean square), with the largest misses on wide gaps. Their differences between two substrates under one metal beat predicting none, though for electrons only narrowly without the gaps of over 5 eV, but those between two metals on one substrate didn't: they were 0.44 eV off against 0.38, though 70% of those measured at 0.2 eV or more had the right sign. The works were compared with those of 62 pairs, mostly from liquid drops on ceramics or glass and then raised by 28% (the median by which the solid metals' calculated surface energies exceed their liquids' measured surface tensions), and were 0.76 J/m² too high on average, most of all on nitrides, SiC and diamond, and their differences were worse than predicting none (1.04 against 0.54 J/m²). The dipole is unchecked. Where two metals' barriers were calculated to differ by 0.65 eV or more, the measured difference was typically a third of that, so a ranking of metals is the calculation's, and may not hold in real contacts. The 25 electron barriers that were calculated at 0.6 eV or less, with 1.5 eV or more for holes, were 0.5 eV too low on average. About a fifth of the library was added after this comparison: most of its magnets, ordered alloys and semimetals, every crystal of over 24 atoms, and those with Pr, Nd or a noble gas. Eleven electron barriers with those metals, seven of them Cr's, were then 0.77 eV off, or 0.43 without Cr on BN, which was 2.2 eV too low. Three more were stopped unfinished.", "properties": {"electron barrier": {"bar": "missed, with an error in a change of substrate of 0.63 eV, against a bar of 0.40 and 1.31 for predicting no change", "least_change_taken_as_resolved": "0.65 eV"}, "hole barrier": {"bar": "missed, with an error in a change of substrate of 0.80 eV, against a bar of 0.40 and 1.71 for predicting no change", "least_change_taken_as_resolved": "0.8 eV"}}, "failed": {"a barrier's change between two metals on one substrate": "an error of 0.44 eV, against a bar of 0.40 and 0.38 for predicting no change", "work of separation": "an error in a change of 1.04 J/m², against a bar of 0.45 and 0.54 for predicting no change"}}, "known_limit": "Against measurements of liquid metals on crystals with a gap, this method's works of separation did worse than predicting no change. They are those of ideal, clean faces, and can be many times the measured ones, above all on diamond, SiC and nitrides.", "warnings": ["r²SCAN often makes a magnetic metal's moments too large, as it may Fe₃C's.", "Nothing tests how far the two crystals would react in time, or whether this interface could be grown. Other faces, endings or oxygen contents can give very different values."], "caution": "Some of these results are doubtful; see the notes after them.", "substrate": {"formula": "MgTa2O6", "space_group": "P4_2/mnm", "lattice_lengths_A": [4.706, 4.706, 9.176], "face": "(101)", "cells_in_the_ending": 1, "outer_planes_before_relaxing": "MgO₂, Ta₂O₄ at 1.5 Å, Ta₂O₄ at 2.9 Å (the cut goes through a plane of Mg₂O₄, and leaves it partly filled, with MgO₂)", "on_the_relaxed_bare_face": "each element's outermost atom lies at a depth of 0.0 Å for O, 0.4 Å for Mg and 1.5 Å for Ta", "hse06_gap_eV": 4.44, "r2scan_rvv10_gap_without_spin_orbit_coupling_eV": 3.41, "spin_orbit_coupling_included": true, "bare_ionisation_energy_eV": 7.89, "bare_electron_affinity_eV": 3.44}, "film": {"formula": "Fe3C", "space_group": "Pnma", "lattice_lengths_A": [5.168, 6.52, 4.538], "face": "(010)", "cells_in_the_ending": 1, "outer_planes_before_relaxing": "Fe₂, Fe₂ at 0.8 Å, Fe₂C₂ at 2.0 Å", "on_the_relaxed_bare_face": "each element's outermost atom lies at a depth of 0.0 Å for Fe and 2.0 Å for C", "note": "The lattice lengths are the unstrained crystal's, and the bare levels the strained film's.", "bare_work_function_eV": 4.36}, "fit": "2 cells of Fe₃C(010) on 1 of MgTa₂O₆(101), with [001] along [010], in 48.5 Å² and 154 atoms; the film is strained by +3.7% and −0.2% in the plane and −1.9% along its normal", "values": {"electron_barrier_eV": 0.34, "hole_barrier_eV": 4.1, "work_of_separation_J_per_m2": 1.53, "shortest_distance_across_A": 1.94, "interface_dipole_eV": 0.58}, "standard_errors": {"electron_barrier_eV": 0.2, "hole_barrier_eV": 0.2, "interface_dipole_eV": 0.2}, "definitions": {"electron_barrier_eV": "The substrate's conduction edge less the Fermi level.", "hole_barrier_eV": "The Fermi level less the substrate's valence edge.", "work_of_separation_J_per_m2": "The energy to part the interface into two relaxed slabs, with the film still strained.", "shortest_distance_across_A": "The shortest distance between an atom of the substrate and one of the film.", "interface_dipole_eV": "How far joining raises the film's levels against the substrate's, from where a common vacuum level puts them.", "standard_errors": "Rough allowances for tied endings, a field in a slab, charge in r²SCAN's bands or a semimetal's gap on the k-mesh. They aren't statistical, and leave out the method's own error."}, "search": ["the learned potential PET-MAD, with D3's dispersion, relaxed 48 placings of 3 pairs of endings, and has a work of separation of 2.74 J/m² for this one", "MgTa₂O₆ ends, before relaxing and in one cell of its face, in MgO₂, Ta₂O₄ at 1.5 Å, Ta₂O₄ at 2.9 Å (the cut goes through a plane of Mg₂O₄, and leaves it partly filled, with MgO₂)", "Fe₃C ends, before relaxing and in one cell of its face, in Fe₂, Fe₂ at 0.8 Å, Fe₂C₂ at 2.0 Å", "the potential has no spin, and was given Cr in place of Fe", "in the search, magnetic Fe₃C kept its bulk's structure throughout"], "other_endings": ["in the same DFT with Fe₃C ending in Fe₂, Fe₂C₂ at 1.2 Å, Fe₂ at 2.5 Å, which ranks 0.09 J/m² behind: electron barrier 0.43 eV, hole barrier 4.01 eV, dipole +0.45 eV and work of separation 1.43 J/m², with a bare work function of 4.32 eV for Fe₃C and Fe–O nearest across (its joined cell's furthest atom, of Mg, moved 1.10 Å)"], "bonding": "shortest distance across 1.94 Å (Fe–O, the film's atom first); contacts within 1.17 times their covalent radii and 0.7 Å of both atoms' shortest: Fe–O 16.5 per nm² at 1.94–2.17 Å, Fe–Ta 2.1 per nm² at 2.62 Å, Fe–Mg 2.1 per nm² at 2.77 Å", "magnetism": ["bulk Fe₃C is ferromagnetic, with 2.4 to 2.5 µB on Fe and 7.0 µB for each formula unit, which came lowest from 7 collinear starts in VASP's r²SCAN before it was relaxed, by 139 meV for each magnetic atom; longer and non-collinear orders weren't tried, and the real crystal's may differ", "in our DFT code's spheres, which differ from VASP's, its magnetic atoms nearest the interface have 2.8 to 2.9 µB on Fe, against 3.0 µB on Fe at the bare face; inside the slab they have 2.3 to 2.6 µB on Fe", "with spins started as in the bulk, the joined cell has 117.2 µB, and its parts 119.0"], "moments_of_the_structures_atoms_bohr_magnetons": [0.0, -0.0, 0.0, 0.0, 0.0, -0.0, 0.0, 0.0, 0.0, -0.0, 0.0, -0.0, -0.0, 0.0, -0.0, 0.0, 0.0, -0.0, -0.0, -0.0, -0.0, 0.0, 0.0, -0.0, -0.0, -0.0, -0.0, 0.0, 0.0, -0.0, -0.0, 0.0, 0.0, 0.0, 0.0, -0.0, -0.0, -0.0, -0.0, 0.0, -0.0, -0.0, -0.0, -0.0, -0.0, 0.0, 0.0, -0.0, -0.0, 0.0, 0.0, 0.0, 0.0, -0.0, -0.0, -0.0, 0.0, 0.0, 0.0, -0.0, -0.0, -0.0, 0.0, 0.0, -0.0, -0.0, 0.0, 0.0, 0.0, 0.0, 0.0, -0.0, -0.0, 0.0, 0.0, -0.0, -0.0, -0.0, -0.01, 0.0, -0.0, 0.02, 0.02, -0.02, -0.24, 0.01, 0.01, 0.09, -0.01, 0.05, 2.73, 2.73, -0.22, -0.22, 2.37, 2.37, 2.28, 2.27, 2.56, 2.55, -0.16, -0.16, 2.35, 2.36, 2.32, 2.32, 2.54, 2.54, -0.17, -0.17, 2.36, 2.4, 2.33, 2.43, 2.49, 2.42, -0.18, -0.16, 2.45, 2.41, 2.76, 2.87, 2.73, 2.73, -0.22, -0.22, 2.37, 2.37, 2.28, 2.28, 2.56, 2.55, -0.16, -0.16, 2.36, 2.36, 2.32, 2.31, 2.54, 2.55, -0.16, -0.16, 2.3, 2.41, 2.39, 2.42, 2.37, 2.42, -0.16, -0.15, 2.6, 2.56, 2.82, 2.94], "structure": {"cell_A": [[4.706, 0.0, 0.0], [0.0, 10.312, 0.0], [0.0, 0.0, 48.0]], "symbols": "O Mg O O O Ta Ta O O O O Ta Ta O O O O Mg Mg O O O O Ta Ta O O O O Ta Ta O O O O Mg Mg O O O O Ta Ta O O O O Ta Ta O O O O Mg Mg O O O O Ta Ta O O O O Ta Ta O O O O Mg Mg O O O O Ta Ta O O O O Ta Ta O O O Mg O Fe Fe C C Fe Fe Fe Fe Fe Fe C C Fe Fe Fe Fe Fe Fe C C Fe Fe Fe Fe Fe Fe C C Fe Fe Fe Fe Fe Fe C C Fe Fe Fe Fe Fe Fe C C Fe Fe Fe Fe Fe Fe C C Fe Fe Fe Fe Fe Fe C C Fe Fe Fe Fe", "substrate_atoms": 90, "positions_from_the_learned_potential_A": [[4.17, 10.28, 7.44], [0.15, 1.8, 7.85], [1.29, 3.39, 7.62], [3.35, 2.4, 9.01], [3.88, 7.61, 8.79], [4.54, 9.39, 8.99], [2.14, 4.16, 9.06], [1.37, 5.85, 9.06], [1.13, 0.64, 9.19], [3.34, 10.02, 10.27], [3.77, 4.89, 9.99], [0.02, 6.63, 10.26], [2.4, 1.44, 10.4], [1.37, 3.18, 10.49], [1.0, 8.35, 10.35], [3.75, 2.05, 11.69], [3.34, 7.14, 11.63], [4.66, 3.93, 11.76], [2.32, 8.99, 11.76], [0.97, 5.75, 11.82], [1.41, 0.57, 11.89], [3.24, 4.54, 13.05], [3.81, 9.69, 13.05], [0.0, 1.16, 13.14], [2.35, 6.31, 13.14], [1.4, 8.03, 13.33], [0.95, 2.88, 13.33], [3.3, 1.85, 14.36], [3.76, 7.01, 14.36], [0.0, 8.73, 14.55], [2.35, 3.57, 14.55], [1.46, 5.35, 14.64], [0.9, 0.2, 14.64], [3.76, 4.16, 15.82], [3.3, 9.31, 15.82], [0.0, 6.02, 15.94], [2.35, 0.86, 15.94], [0.95, 7.88, 16.05], [1.4, 2.72, 16.05], [3.25, 6.68, 17.23], [3.81, 1.53, 17.23], [0.0, 3.3, 17.33], [2.35, 8.46, 17.33], [1.4, 10.18, 17.51], [0.95, 5.02, 17.51], [3.3, 4.0, 18.55], [3.76, 9.16, 18.55], [0.0, 0.57, 18.73], [2.35, 5.72, 18.73], [1.46, 7.5, 18.83], [0.9, 2.34, 18.83], [3.76, 6.3, 20.01], [3.3, 1.15, 20.01], [0.0, 8.16, 20.12], [2.35, 3.01, 20.12], [0.95, 10.03, 20.24], [1.4, 4.87, 20.24], [3.25, 8.83, 21.42], [3.81, 3.67, 21.42], [0.0, 5.45, 21.52], [2.35, 0.3, 21.52], [1.4, 2.01, 21.7], [0.95, 7.17, 21.7], [3.3, 6.15, 22.73], [3.76, 0.99, 22.73], [0.04, 2.69, 22.89], [2.35, 7.87, 22.87], [1.44, 9.63, 22.99], [0.92, 4.44, 23.0], [3.71, 8.42, 24.23], [3.64, 3.39, 24.58], [4.68, 10.28, 24.3], [2.33, 5.12, 24.21], [1.08, 1.77, 24.33], [1.32, 6.95, 24.33], [3.28, 0.51, 25.76], [3.46, 5.99, 25.57], [0.1, 7.66, 25.64], [2.34, 2.14, 25.79], [1.46, 3.98, 25.74], [1.02, 9.31, 25.72], [3.51, 8.38, 27.02], [3.64, 2.89, 27.17], [4.46, 4.46, 26.36], [2.18, 9.87, 27.37], [1.25, 1.4, 27.17], [0.78, 6.17, 26.86], [3.59, 5.21, 28.07], [2.54, 6.71, 27.38], [1.15, 8.27, 27.98], [2.72, 1.71, 40.56], [1.91, 9.44, 40.56], [3.79, 10.28, 40.56], [0.84, 7.7, 40.56], [4.26, 8.73, 39.35], [0.37, 1.0, 39.35], [2.73, 0.23, 38.57], [1.9, 7.96, 38.57], [4.26, 7.26, 37.36], [0.37, 9.83, 37.36], [3.2, 8.99, 37.36], [1.43, 1.26, 37.36], [1.9, 7.96, 36.15], [2.73, 0.23, 36.15], [0.37, 1.0, 35.37], [4.26, 8.73, 35.37], [2.72, 1.71, 34.16], [1.91, 9.44, 34.16], [3.79, 10.28, 34.16], [0.84, 7.7, 34.16], [4.26, 8.73, 32.96], [0.37, 1.0, 32.96], [2.73, 0.23, 32.17], [1.9, 7.96, 32.17], [4.26, 7.26, 30.97], [0.37, 9.83, 30.97], [3.2, 8.99, 30.97], [1.43, 1.26, 30.97], [1.9, 7.96, 29.76], [2.73, 0.23, 29.76], [0.37, 1.0, 28.97], [4.26, 8.73, 28.97], [2.72, 6.86, 40.56], [1.91, 4.28, 40.56], [3.79, 5.13, 40.56], [0.84, 2.55, 40.56], [4.26, 3.58, 39.35], [0.37, 6.16, 39.35], [2.73, 5.38, 38.57], [1.9, 2.81, 38.57], [4.26, 2.1, 37.36], [0.37, 4.68, 37.36], [3.2, 3.84, 37.36], [1.43, 6.41, 37.36], [1.9, 2.81, 36.15], [2.73, 5.38, 36.15], [0.37, 6.16, 35.37], [4.26, 3.58, 35.37], [2.72, 6.86, 34.16], [1.91, 4.28, 34.16], [3.79, 5.13, 34.16], [0.84, 2.55, 34.16], [4.26, 3.58, 32.96], [0.37, 6.16, 32.96], [2.73, 5.38, 32.17], [1.9, 2.81, 32.17], [4.26, 2.1, 30.97], [0.37, 4.68, 30.97], [3.2, 3.84, 30.97], [1.43, 6.41, 30.97], [1.9, 2.81, 29.76], [2.73, 5.38, 29.76], [0.37, 6.16, 28.97], [4.26, 3.58, 28.97]], "relaxed_positions_A": [[4.17, 10.28, 7.44], [0.15, 1.8, 7.85], [1.29, 3.39, 7.62], [3.35, 2.4, 9.01], [3.88, 7.61, 8.79], [4.54, 9.39, 8.99], [2.14, 4.16, 9.06], [1.37, 5.85, 9.06], [1.13, 0.64, 9.19], [3.34, 10.02, 10.27], [3.77, 4.89, 9.99], [0.02, 6.63, 10.26], [2.4, 1.44, 10.4], [1.37, 3.18, 10.49], [1.0, 8.35, 10.35], [3.75, 2.05, 11.69], [3.34, 7.14, 11.63], [4.66, 3.93, 11.76], [2.32, 8.99, 11.76], [0.97, 5.75, 11.82], [1.41, 0.57, 11.89], [3.24, 4.54, 13.05], [3.81, 9.69, 13.05], [0.0, 1.16, 13.14], [2.35, 6.31, 13.14], [1.4, 8.03, 13.33], [0.95, 2.88, 13.33], [3.3, 1.85, 14.36], [3.76, 7.01, 14.36], [0.0, 8.73, 14.55], [2.35, 3.57, 14.55], [1.46, 5.35, 14.64], [0.9, 0.2, 14.64], [3.76, 4.16, 15.82], [3.3, 9.31, 15.82], [0.0, 6.02, 15.94], [2.35, 0.86, 15.94], [0.95, 7.88, 16.05], [1.4, 2.72, 16.05], [3.25, 6.68, 17.23], [3.81, 1.53, 17.23], [0.0, 3.3, 17.33], [2.35, 8.46, 17.33], [1.4, 10.18, 17.51], [0.95, 5.02, 17.51], [3.3, 4.0, 18.55], [3.76, 9.16, 18.55], [0.0, 0.57, 18.73], [2.35, 5.72, 18.73], [1.46, 7.5, 18.83], [0.9, 2.34, 18.83], [3.76, 6.3, 20.01], [3.3, 1.15, 20.01], [0.0, 8.16, 20.12], [2.35, 3.01, 20.12], [0.95, 10.03, 20.24], [1.4, 4.87, 20.24], [3.25, 8.83, 21.42], [3.81, 3.67, 21.42], [0.0, 5.45, 21.52], [2.35, 0.3, 21.52], [1.4, 2.01, 21.7], [0.95, 7.17, 21.7], [3.3, 6.15, 22.73], [3.76, 0.99, 22.73], [0.03, 2.69, 22.93], [2.35, 7.87, 22.92], [1.44, 9.64, 22.99], [0.93, 4.45, 22.97], [3.72, 8.44, 24.24], [3.59, 3.41, 24.52], [4.71, 10.29, 24.33], [2.31, 5.11, 24.22], [1.07, 1.78, 24.33], [1.33, 6.96, 24.31], [3.33, 0.54, 25.79], [3.47, 5.98, 25.58], [0.12, 7.71, 25.68], [2.35, 2.14, 25.79], [1.4, 4.0, 25.77], [1.08, 9.3, 25.77], [3.58, 8.35, 27.07], [3.61, 2.98, 27.11], [4.44, 4.57, 26.42], [2.28, 9.92, 27.49], [1.32, 1.43, 27.19], [0.83, 6.24, 26.85], [3.65, 5.25, 28.18], [2.55, 6.75, 27.55], [1.34, 8.31, 28.12], [2.54, 1.78, 40.79], [1.72, 9.52, 40.79], [3.6, 10.36, 40.79], [0.66, 7.78, 40.79], [4.07, 8.81, 39.58], [0.19, 1.08, 39.58], [2.54, 0.31, 38.8], [1.72, 8.04, 38.8], [4.08, 7.33, 37.59], [0.19, 9.91, 37.59], [3.02, 9.07, 37.59], [1.25, 1.33, 37.59], [1.72, 8.04, 36.38], [2.54, 0.31, 36.38], [0.19, 1.08, 35.6], [4.07, 8.81, 35.6], [2.54, 1.78, 34.39], [1.72, 9.52, 34.39], [3.6, 10.36, 34.39], [0.66, 7.78, 34.39], [4.05, 8.78, 33.16], [0.2, 1.06, 33.18], [2.58, 0.3, 32.37], [1.71, 8.05, 32.36], [4.21, 7.36, 31.0], [0.23, 9.92, 31.13], [3.13, 9.03, 31.28], [1.28, 1.3, 31.12], [1.96, 8.1, 29.98], [2.7, 0.33, 29.97], [0.56, 1.11, 29.04], [4.45, 9.05, 28.93], [2.54, 6.94, 40.79], [1.72, 4.36, 40.79], [3.6, 5.2, 40.79], [0.66, 2.63, 40.79], [4.07, 3.65, 39.58], [0.19, 6.23, 39.58], [2.54, 5.46, 38.8], [1.72, 2.88, 38.8], [4.08, 2.18, 37.59], [0.19, 4.76, 37.59], [3.02, 3.91, 37.59], [1.25, 6.49, 37.59], [1.72, 2.88, 36.38], [2.54, 5.46, 36.38], [0.19, 6.23, 35.6], [4.07, 3.65, 35.6], [2.54, 6.94, 34.39], [1.72, 4.36, 34.39], [3.6, 5.2, 34.39], [0.66, 2.63, 34.39], [4.06, 3.62, 33.2], [0.2, 6.25, 33.16], [2.6, 5.44, 32.38], [1.73, 2.84, 32.4], [4.15, 2.13, 31.12], [0.22, 4.71, 31.2], [3.14, 3.82, 31.26], [1.29, 6.44, 31.16], [1.66, 3.04, 30.05], [2.66, 5.46, 30.0], [0.46, 5.98, 29.25], [3.89, 3.37, 29.11]], "largest_force_eV_per_A": 0.076}, "notes_on_the_results": {"warnings": ["MgTa₂O₆'s bare levels, and so the dipole, are those of its partly filled plane, and may be far from a real surface's. So may the line-up, where the crystals hardly bond.", "The Fermi level has reached r²SCAN's own conduction band, whose carriers hold it back, so the barriers are less sure. The edges are read just behind the relaxed atoms."]}, "run_times": ["structure search with the learned potential PET-MAD and D3 (154 atoms): 414 s on 16 vCPUs (Intel Xeon).", "r²SCAN+rVV10 potentials and edges of a bulk crystal in our DFT code (18 atoms): 7 s on 16 vCPUs (AMD EPYC).", "HSE06 band edges of a bulk crystal in our DFT code (18 atoms): 15 s on 16 vCPUs (Intel Xeon).", "r²SCAN+rVV10 relaxation of a slab in our DFT code, 5 runs (64 to 154 atoms): 137 to 3,334 s each on 16 vCPUs (Intel Xeon).", "r²SCAN+rVV10 single point of a slab in our DFT code, 2 runs (154 atoms): 524 to 719 s each on 60 vCPUs (AMD EPYC, Intel Xeon).", "r²SCAN+rVV10 single point of a slab in our DFT code, 3 runs (64 to 90 atoms): 119 to 214 s each on 16 vCPUs (AMD EPYC, Intel Xeon)."]}